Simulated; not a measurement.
{"formula": "La7Y5Nb4O28", "space_group": "Pm", "property": "orbital make-up of the electronic states", "method": {"name": "r²SCAN, with Löwdin's projections of the states", "program": "our DFT code", "known_error": "In our tests on 61 crystals, our DFT code and VASP agreed within 0.05 eV on a centre and 1 point on a share nine times in ten, but another choice of orbitals often changes a share by 10 to 60% of itself, and typically moves a centre by 0.1 eV, or by 0.3 for an early metal's d and 0.7 for a metal's p."}, "notes": ["Our DFT code projects the states on free atoms' orbitals, made orthogonal by Löwdin's method, and our own script averages over energy, so counts and shares are approximate.", "A shell's centre is the mean energy of the middle 80% of its filled states, over all its element's atoms, and its marks are the means around their 10% and 90% points. Its count includes its share of the bonds, so a formally empty shell has one too.", "What a shell has below the lowest energy that is counted, as in the 2s bands of N, O and F, is left out, so its count can be short.", "Energies are from the valence-band top, and states are counted down to −12 eV. A shell may have gaps between its marks, so its centre is a mean and needn't be a level. Weight in a distant band can pull a mark far out, and the centre too.", "The shares of the highest filled and the lowest empty state are means over any states that are degenerate with them. Those within 0.3 eV can differ, since a flatter band nearby can outweigh that state.", "The rest of the states lies in shells that aren't named, such as most elements' outer s, or in no orbital, as between the atoms. Most metals' empty p shells aren't projected on, so their neighbours' counts and shares take in part of that weight.", "The d shells of La and Y are wide enough to take in part of the neighbours' states, so their weight in the filled states can be too high.", "The f shell of La is empty in the free atom, so its count is mixed in from other states, and its weight in the filled states depends much on the projection.", "The remaining notes are on the crystal's structure and ground state.", "In a wide-gap oxide of Ti, V, Nb, Ta, Mo or W, the gap in r²SCAN is typically 0 to 15% below the measured edge of absorption, by our tests."], "structure": {"cell": {"a": 6.581, "b": 7.7, "c": 12.609, "beta": 100.09}, "sites": [["La", "1a", 0, 0, 0], ["La", "1a", 0.2392, 0, 0.7635], ["La", "1a", 0.5055, 0, 0.4957], ["La", "2c", 0.2208, 0.2531, 0.2497], ["La", "2c", 0.7236, 0.2558, 0.749], ["Y", "1a", 0.7367, 0, 0.2625], ["Y", "1b", 0.2059, 0.5, 0.7298], ["Y", "1b", 0.4348, 0.5, 0.4953], ["Y", "1b", 0.7061, 0.5, 0.2293], ["Y", "1b", 0.9402, 0.5, 0.9978], ["Nb", "2c", 0.4743, 0.2544, 0.9992], ["Nb", "2c", 0.9686, 0.2554, 0.4946], ["O", "1a", 0.0167, 0, 0.1879], ["O", "1a", 0.3995, 0, 0.9713], ["O", "1a", 0.4332, 0, 0.3113], ["O", "1a", 0.5305, 0, 0.6823], ["O", "1a", 0.8955, 0, 0.4694], ["O", "1a", 0.9208, 0, 0.8152], ["O", "1b", 0.0044, 0.5, 0.1752], ["O", "1b", 0.068, 0.5, 0.525], ["O", "1b", 0.4301, 0.5, 0.314], ["O", "1b", 0.5023, 0.5, 0.6726], ["O", "1b", 0.5697, 0.5, 0.0363], ["O", "1b", 0.9325, 0.5, 0.8165], ["O", "2c", 0.0594, 0.2312, 0.6541], ["O", "2c", 0.1974, 0.2891, 0.0324], ["O", "2c", 0.2542, 0.232, 0.4573], ["O", "2c", 0.3806, 0.2903, 0.8423], ["O", "2c", 0.5747, 0.2164, 0.1545], ["O", "2c", 0.6925, 0.2919, 0.5261], ["O", "2c", 0.7579, 0.2367, 0.9589], ["O", "2c", 0.8749, 0.2811, 0.3379]], "relaxed_in": "r²SCAN", "starting_structure": "a guess, made by putting other elements into another crystal's structure, and relaxing or resizing it with learned potentials"}, "values": {"filled_shells": {"La 5d": {"electrons_per_atom": 1.1, "centre_eV": -2.19, "lower_mark_eV": -3.5, "upper_mark_eV": -0.9}, "La 4f": {"electrons_per_atom": 0.2, "centre_eV": -1.11, "lower_mark_eV": -2.6, "upper_mark_eV": -0.4}, "Y 4d": {"electrons_per_atom": 1.1, "centre_eV": -2.25, "lower_mark_eV": -3.8, "upper_mark_eV": -0.9}, "Nb 4d": {"electrons_per_atom": 2.5, "centre_eV": -3.56, "lower_mark_eV": -4.6, "upper_mark_eV": -2.0}, "O 2p": {"electrons_per_atom": 4.8, "centre_eV": -1.79, "lower_mark_eV": -3.7, "upper_mark_eV": -0.5}}, "shares_within_0.3_eV_of_the_valence_band_top_percent": {"O 2p": 90, "La 4f": 3, "La 5d": 2, "Y 4d": 1, "the rest": 4}, "shares_within_0.3_eV_of_the_conduction_band_bottom_percent": {"Nb 4d": 74, "O 2p": 16, "Y 4d": 3, "La 5d": 2, "La 4f": 2, "the rest": 3}, "shares_of_the_highest_filled_state_percent": {"O 2p": 92, "La 4f": 3, "the rest": 4}, "shares_of_the_lowest_empty_state_percent": {"Nb 4d": 80, "O 2p": 12, "La 5d": 3, "Y 4d": 3, "La 4f": 1, "the rest": 1}}, "ground_state": {"method": "r²SCAN", "program": "our DFT code", "energy_above_hull_meV_per_atom": 0, "magnetic_order": "none"}, "notes_on_the_results": {"notes": ["The remaining notes are on the crystal's structure and ground state.", "The crystal's relaxation began in space group P1 with 44 atoms in the primitive cell, and ended within 0.03 Å of the higher symmetry of space group Pm."]}, "run_times": {"this_property": ["Our DFT code, r²SCAN single point with density of states (44 atoms, 48 k-points, 360-point k-mesh for the density of states): 14 min on 16 vCPUs (AMD EPYC)."]}}